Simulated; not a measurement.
{"material": "A monolayer of NbOBr₂, of NbOI₂'s type, with 180° walls", "series": ["180° walls in a monolayer of NbOBr₂: the strain along x (with y held) changes", "180° walls in monolayers of NbOI₂'s type, with X and Br: the element X changes", "180° walls in monolayers of NbOI₂'s type, with Nb and X: the element X changes"], "method": "Plane-wave PAW DFT in VASP, with static nuclei and no spin or spin–orbit coupling, for a free-standing layer. The layer's type of structure is assumed, and it may never have been made in that form. Stripes of the two polarities, with two uncharged walls along the first lattice vector, are relaxed in r²SCAN+rVV10 and PBEsol, each on its own uniform layer's lattice, at 500 eV and 7×2 k-points in the wider cell. The starts aren't shaken, so a wall may be at a minimum or at the top of its barrier to motion, and no reconstruction was searched for. The FFT grids are set by hand, so that compared runs share them, and VASP warns wherever one is under its accurate size.", "definitions": "The layer has metal–oxygen chains along x, which halogens bridge along y, in a rectangular cell of 8 atoms. Its polar shift is the metals' along x, from midway between their oxygens. The pairing is the difference between the long and short metal–metal distances along y. A wall's energy is half the stripes' over the uniform layer's in the same cell, per length, and is negative if stripes are preferred. It's a lone wall's only where the stripes reach nearly the whole uniform shift. Its width is twice the uniform shift over the steepest gradient between rows, and so can't be much under their spacing.", "known_errors": ["These walls weren't checked against measurements. Their energy follows the depth of the polar well, which differs widely between the methods."], "walls that start within a pair of chains, in a period of 2 cells": {"energy_of_a_wall_meV_per_A": {"r²SCAN+rVV10": 0.92, "PBEsol": 0.72}, "share_of_the_uniform_shift_that_the_stripes_reach": {"r²SCAN+rVV10": 0.96, "PBEsol": 0.95}, "r²SCAN+rVV10": {"distance_between_walls_A": 7.0, "polar_shift_of_each_row_A": [-0.106, 0.106, 0.106, -0.106], "polar_shift_with_no_walls_A": 0.111}}, "walls that start within a pair of chains, in a period of 4 cells": {"energy_of_a_wall_meV_per_A": {"r²SCAN+rVV10": 0.94, "PBEsol": 0.72}, "width_A": {"r²SCAN+rVV10": 3.1, "PBEsol": 3.1}, "share_of_the_uniform_shift_that_the_stripes_reach": {"r²SCAN+rVV10": 1.0, "PBEsol": 1.0}, "r²SCAN+rVV10": {"distance_between_walls_A": 14.0, "polar_shift_of_each_row_A": [-0.106, 0.106, 0.11, 0.11, 0.106, -0.106, -0.11, -0.11], "polar_shift_with_no_walls_A": 0.111}}, "walls that start between two pairs of chains, in a period of 2 cells": {"energy_of_a_wall_meV_per_A": {"r²SCAN+rVV10": 0.15, "PBEsol": 0.18}, "share_of_the_uniform_shift_that_the_stripes_reach": {"r²SCAN+rVV10": 0.99, "PBEsol": 0.98}, "r²SCAN+rVV10": {"distance_between_walls_A": 7.0, "polar_shift_of_each_row_A": [-0.109, -0.109, 0.109, 0.109], "polar_shift_with_no_walls_A": 0.111}}, "walls that start between two pairs of chains, in a period of 4 cells": {"energy_of_a_wall_meV_per_A": {"r²SCAN+rVV10": 0.16, "PBEsol": 0.18}, "width_A": {"r²SCAN+rVV10": 4.0, "PBEsol": 4.0}, "share_of_the_uniform_shift_that_the_stripes_reach": {"r²SCAN+rVV10": 1.0, "PBEsol": 1.0}, "r²SCAN+rVV10": {"distance_between_walls_A": 14.0, "polar_shift_of_each_row_A": [-0.11, -0.109, 0.109, 0.11, 0.11, 0.109, -0.109, -0.11], "polar_shift_with_no_walls_A": 0.111}}, "lower_wall_in_the_wider_stripes": {"r²SCAN+rVV10": "between two pairs of chains", "PBEsol": "between two pairs of chains"}, "methods_agree_on_its_energy's_sign": "yes", "r²SCAN+rVV10_structure_of_the_wider_stripes_with_walls_between_two_pairs_of_chains": {"cell_A": [[3.8692, 0.0, 0.0], [0.0, 27.9952, 0.0], [0.0, 0.0, 19.0]], "fractional_positions": {"Nb": "0.9743 0.9464 0.5000; 0.9751 0.0536 0.5000; 0.0503 0.1964 0.5000; 0.0511 0.3036 0.5000; 0.0511 0.4464 0.5000; 0.0503 0.5536 0.5000; 0.9751 0.6964 0.5000; 0.9743 0.8036 0.5000", "O": "0.5028 0.9448 0.5000; 0.5034 0.0552 0.5000; 0.5221 0.1948 0.5000; 0.5226 0.3052 0.5000; 0.5226 0.4448 0.5000; 0.5221 0.5552 0.5000; 0.5034 0.6948 0.5000; 0.5028 0.8052 0.5000", "Br": "0.0072 0.0000 0.6107; 0.0072 0.0000 0.3893; 0.0127 0.1250 0.5936; 0.0127 0.1250 0.4064; 0.0182 0.2500 0.6107; 0.0182 0.2500 0.3893; 0.0121 0.3750 0.5936; 0.0121 0.3750 0.4064; 0.0182 0.5000 0.6107; 0.0182 0.5000 0.3893; 0.0127 0.6250 0.5936; 0.0127 0.6250 0.4064; 0.0072 0.7500 0.6107; 0.0072 0.7500 0.3893; 0.0134 0.8750 0.5936; 0.0134 0.8750 0.4064"}}, "notes_on_the_results": {"doubts": ["No result for LDA: The layer has no polar well, and so no wall."]}, "run_times": ["r²SCAN+rVV10 relaxation in VASP, 4 runs (8 atoms): 572 to 1,854 s each on 16 vCPUs (AMD EPYC).", "r²SCAN+rVV10 relaxation in VASP, 8 runs (8 to 32 atoms): 542 to 3,892 s each on 32 vCPUs (AMD EPYC, Intel Xeon).", "PBEsol relaxation in VASP, 6 runs (8 to 16 atoms): 192 to 1,495 s each on 16 vCPUs (AMD EPYC, Intel Xeon).", "PBEsol relaxation in VASP, 3 runs (32 atoms): 653 to 2,165 s each on 32 vCPUs (AMD EPYC).", "LDA relaxation in VASP, 2 runs (8 atoms): 235 to 1,164 s each on 16 vCPUs (AMD EPYC)."]}